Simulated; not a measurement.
{"series": "Adsorption of ammonia and the methylamines on bare C54-TiSi₂(001)", "what_changes": "the number of methyl groups", "about": "These values are gathered from the members' own records, and the series may have further members that aren't given here. A pair of members is compared in the methods that have both. The methods disagree on it if two put it in opposite orders, each by more than any stated margin, and it's otherwise too close to tell if one is within that margin. Signs are counted likewise. A percentage is null where the mean size is within the margin. Agreement between methods doesn't show that they're right.", "quantities": [{"quantity": "adsorption energy, in eV", "methods_and_checks": ["Plane-wave PAW DFT, with one adsorbate in a periodic slab's cell. A learned potential proposed the poses, r²SCAN+rVV10 relaxed the best, and the other functionals took its lowest structure, which they relaxed again on metals and left as it was elsewhere, so another form may be lower in them. Each value is for the lowest structure found in which the adsorbate stays whole, counted from the clean slab and the free adsorbate, and is negative for binding. A member that reacted in every start, or in effect in its lowest structure, is missing. Reactions weren't searched for and no barrier was calculated, so a member with no remark on a lower product may be only metastable too. Members can also differ in their cell, as each one's coverage shows, and unlike surfaces in their slab's thickness and in how fully they're ended."], "members": [{"member": "NH3", "note": "0.6 per nm²; N bonded to the surface's Ti at 2.24 Å; counted from a metastable form of the clean slab; its class is unchecked against measurements", "r²SCAN+rVV10": -1.36, "rev-vdW-DF2": -1.28, "RPBE": -0.85}, {"member": "MeNH2", "note": "0.6 per nm²; N bonded to the surface's Ti at 2.24 Å; counted from a metastable form of the clean slab; its class is unchecked against measurements", "r²SCAN+rVV10": -1.51, "rev-vdW-DF2": -1.42, "RPBE": -0.85}, {"member": "HNMe2", "note": "0.6 per nm²; N bonded to the surface's Ti at 2.29 Å; counted from a metastable form of the clean slab; its class is unchecked against measurements", "r²SCAN+rVV10": -1.48, "rev-vdW-DF2": -1.4}, {"member": "NMe3", "note": "0.6 per nm²; N bonded to the surface's Ti at 2.40 Å; counted from a metastable form of the clean slab; its class is unchecked against measurements", "r²SCAN+rVV10": -1.29, "rev-vdW-DF2": -1.23}], "agreement": {"margin": 0.05, "all methods": {"on_each_member's_sign": {"agree": 4, "disagree": 0}, "on_each_pair's_order": {"agree": 3, "disagree": 0, "too_close_to_tell": 3}}, "rev-vdW-DF2 against r²SCAN+rVV10": {"on_each_member's_sign": {"agree": 4, "disagree": 0}, "on_each_pair's_order": {"agree": 4, "disagree": 0, "too_close_to_tell": 2}, "mean_difference": 0.0775, "mean_absolute_difference_as_percent_of_the_mean_size": 5.5, "mean_absolute_difference_in_changes_between_members_as_percent_of_their_mean_size": 11.5}, "RPBE against r²SCAN+rVV10": {"on_each_member's_sign": {"agree": 2, "disagree": 0}, "on_each_pair's_order": {"agree": 0, "disagree": 0, "too_close_to_tell": 1}, "mean_difference": 0.585, "mean_absolute_difference_as_percent_of_the_mean_size": 40.8, "mean_absolute_difference_in_changes_between_members_as_percent_of_their_mean_size": 100.0}}}]}